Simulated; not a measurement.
{"formula": "Ca12Au6Al", "space_group": "Im-3", "property": "orbital make-up of the electronic states", "method": {"name": "r²SCAN, with Löwdin's projections of the states", "program": "our DFT code", "known_error": "In our tests on 61 crystals, our DFT code and VASP agreed within 0.05 eV on a centre and 1 point on a share nine times in ten, but another choice of orbitals often changes a share by 10 to 60% of itself, and typically moves a centre by 0.1 eV, or by 0.3 for an early metal's d and 0.7 for a metal's p."}, "notes": ["Our DFT code projects the states on free atoms' orbitals, made orthogonal by Löwdin's method, and our own script averages over energy, so counts and shares are approximate.", "A shell's centre is the mean energy of the middle 80% of its filled states, over all its element's atoms, and its marks are the means around their 10% and 90% points. Its count includes its share of the bonds, so a formally empty shell has one too.", "Energies are from the Fermi level, and states are counted down to −12 eV, or −17 for Al 3p. A shell may have gaps between its marks, so its centre is a mean and needn't be a level. Weight in a distant band can pull a mark far out, and the centre too.", "Densities of states are of both spins, and are converged to about 5%, except beside narrow peaks and in dips. Those at the Fermi level are averaged over about 0.1 eV, so beside a steep edge they take in its tail.", "The empty d shell of Ca is projected on for the shares, and not for the counts.", "The d shell of Ca is wide enough to take in part of the neighbours' states, so its weight at the Fermi level can be too high.", "These states are calculated without spin–orbit coupling, which would split Au 5d."], "caution": "Some of these results are doubtful; see the notes after them.", "structure": {"cell": {"a": 10.401}, "sites": [["Ca", "24g", 0, 0.1777, 0.2965], ["Au", "12e", 0.1339, 0, 0.5], ["Al", "2a", 0, 0, 0]], "relaxed_in": "r²SCAN", "starting_structure": "a guess, made by putting other elements into a known structure and scaling its cell"}, "values": {"filled_shells": {"Au 5d": {"electrons_per_atom": 9.8, "centre_eV": -4.82, "lower_mark_eV": -5.5, "upper_mark_eV": -4.1}, "Al 3p": {"electrons_per_atom": 3.7, "centre_eV": -0.99, "lower_mark_eV": -2.0, "upper_mark_eV": -0.2}}, "states_at_the_fermi_level_per_eV_per_atom": 0.75, "mean_states_per_eV_per_atom_in_ranges_from_the_fermi_level": {"−1.5 to 0 eV": 0.46, "−0.3 to 0 eV": 0.63, "0 to 0.3 eV": 0.79, "0 to 1.5 eV": 0.7}, "shares_at_the_fermi_level_percent": {"Ca 3d": 50, "Al 3p": 8, "Au 5d": 1, "the rest": 41}, "states_at_the_fermi_level_per_eV_per_atom_of_its_element": {"Ca 3d": 0.59, "Au 5d": 0.033, "Al 3p": 1.16}}, "ground_state": {"method": "r²SCAN", "program": "our DFT code", "energy_above_hull_meV_per_atom": 84, "magnetic_order": "none"}, "notes_on_the_results": {"notes": ["Within 1.5 eV of the Fermi level the density of states, per eV and atom and averaged over about 0.1 eV, is highest (1.17) at the upper end of that range. Within 1.5 eV of the Fermi level it is lowest (0.12) at −1.45 eV.", "The rest of the states lies in shells that aren't named, such as most elements' outer s, or in no orbital, as between the atoms. At the Fermi level it is so large that the named shells are a poor description. Most metals' empty p shells aren't projected on, so their neighbours' counts and shares take in part of that weight."]}, "run_times": {"this_property": ["Our DFT code, r²SCAN single point with density of states, 2 runs (19 atoms, 5×5×5 k-mesh, 9×9×9 k-mesh for the density of states): 20 to 25 s each on 16 vCPUs (AMD EPYC).", "Of these, the runs added for the analysis of the shells (methods run: r²SCAN) used 5.3 vCPU-minutes.", "Of these, the runs added for the analysis of the Fermi level (methods run: r²SCAN) used 6.7 vCPU-minutes.", "A calculation may also rest on runs that weren't added for it."]}}